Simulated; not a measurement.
{"formula": "FrIn3I8", "space_group": "P-3m1", "property": "relaxed structure and formation energy", "method": {"name": "r²SCAN+rVV10", "program": "our DFT code", "known_error": "On compounds with a large volume per atom in our tests, it missed measured formation enthalpies by 0.06 eV per atom and volumes by 1.7% on average."}, "notes": ["A learned potential took the relaxation's first steps, and DFT finished it. No distortion of lower symmetry was looked for, except any that an order of spins or orbitals brings, so the crystal may be unstable against one.", "The values with spin–orbit coupling rest on a further run, with no atom moved. All the others leave it out. In our tests on six compounds, our DFT code and VASP differed by 0.01 eV per atom on average in the coupling's effect on the formation energy.", "The hull is built from a list of measured and predicted phases of these elements, in the same method. Most of those were relaxed by a learned potential and then loosely by DFT, which in a few left the potential's cell as it was.", "A label such as In1 counts that element's sites, in the structure's order.", "The formation energy is relative to bcc Fr (a calculated form, as the solid has never been made), fcc In and solid I₂.", "Our list of phases has no other structure of this formula, so none was compared.", "Nearly all the compounds of Fr from which the hull is built are copies of like elements' compounds, so a missing competing phase is likelier than usual.", "Francium has no stable isotope, so this crystal is radioactive.", "The gap of a halide in r²SCAN+rVV10 is typically 25 to 35% too narrow, by our tests."], "values": {"formation_energy_eV_per_atom": -0.721, "energy_above_hull_meV_per_atom": 95, "band_gap_eV": 1.52, "gap_is_direct": false, "least_direct_gap_eV": 1.93, "density_g_per_cm3": 3.81, "volume_Å3_per_atom": 57.42, "magnetic_order": "none", "formation_energy_with_spin_orbit_eV_per_atom": -0.71, "band_gap_with_spin_orbit_eV": 1.46, "least_direct_gap_with_spin_orbit_eV": 1.71, "dimensions_of_bonding": 3, "is_polar": false, "nearest_neighbours_Å": {"In–I": 2.7, "Fr–I": 3.94}, "neighbours": {"Fr": "6 I at 3.94 Å", "In1": "6 I at 3.33 Å [InI₆ octahedron, angles 78 to 102°]", "In2": "4 I (1 at 2.70 and 3 at 2.74 Å) [InI₄ tetrahedron]", "I1": "1 In at 2.70 Å", "I2": "2 In at 2.74 and 3.33 Å (159° apart) and 1 Fr at 3.94 Å"}, "lowest_mixture_of_other_formulas": [{"formula": "FrInI4", "space_group": "P2_1/c", "share_of_atoms": 0.5, "formation_energy_eV_per_atom": -1.044, "structure_is_by_analogy": true}, {"formula": "In2I3", "space_group": "P2_12_12_1", "share_of_atoms": 0.278, "formation_energy_eV_per_atom": -0.566, "structure_is_by_analogy": true}, {"formula": "InI3", "space_group": "C2/m", "share_of_atoms": 0.222, "formation_energy_eV_per_atom": -0.614, "structure_is_by_analogy": true}], "energy_above_that_mixture_meV_per_atom": 95}, "structure": {"cell": {"a": 8.581, "c": 10.804}, "sites": [["Fr", "1a", 0, 0, 0], ["In", "1b", 0, 0, 0.5], ["In", "2d", "1/3", "2/3", 0.1922], ["I", "2d", "1/3", "2/3", 0.9419], ["I", "6i", 0.1623, 0.8377, 0.2881]], "relaxed_in": "r²SCAN+rVV10", "before_relaxation": {"source": "a guess, made by putting other elements into another crystal's structure, with its cell estimated from like compounds, by learned potentials and a fit to DFT's volumes", "space_group": "P-3m1", "cell": {"a": 8.686, "c": 11.18}, "sites": [["Fr", "1a", 0, 0, 0], ["In", "1b", 0, 0, 0.5], ["In", "2d", "1/3", "2/3", 0.1925], ["I", "2d", "1/3", "2/3", 0.949], ["I", "6i", 0.161, 0.839, 0.2796]]}}, "notes_on_the_results": {"notes": ["Through its 6 I, In1 shares corners with 6 In (In–I–In 159°). Through its 4 I, In2 shares corners with 3 In (In–I–In 159°). That count leaves out Fr.", "The relaxed crystal is itself among the listed phases, one built by analogy with a form of CsIn₃I₈.", "No moments survive from a start with parallel spins.", "The band gap is indirect, from K to A. The least direct gap lies at A."]}, "run_times": {"relaxation_and_ground_state": ["The learned potential PET-MAD, first guess at the structure, which DFT may not use (12 atoms): 13 s on 4 vCPUs (Intel Xeon).", "Our DFT code, r²SCAN+rVV10 single point, 2 runs (12 atoms, 18 k-points): 47 s and 2.7 min (spin-polarised) on 4 vCPUs (Intel Xeon).", "Our DFT code, r²SCAN+rVV10 relaxation, 2 runs (12 atoms): 1.8 min (72 k-points, 2 steps) and 5.0 min (18 k-points, 14 steps) on 16 vCPUs (Intel Xeon).", "Our DFT code, r²SCAN+rVV10 single point with band energies, 2 runs (12 atoms, 18 k-points): 24 s (bands at 17 k-points) and 49 s (bands at 36 k-points) on 16 vCPUs (Intel Xeon).", "Our DFT code, r²SCAN+rVV10+SOC single point with band energies (12 atoms, 18 k-points, bands at 10 k-points): 4.3 min on 16 vCPUs (Intel Xeon).", "Together these used 3.5 vCPU-hours."]}}